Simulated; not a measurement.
{"reaction": "Zn(C2H5)2 + N2H4 → Zn(NH2NH)(C2H5) + C2H6", "what": "Protolysis in the gas: the NH2NH of N2H4 takes the place of C2H5 on Zn, and that leaves with its H.", "about": "One reaction of two uncharged molecules in the gas. The first is a precursor for atomic layer or chemical vapour deposition, a fragment of one or the product of its earlier exchanges, and the other a co-reactant, etchant, by-product or radical that it may meet. Such reactions run where doses overlap, and are only analogues of those on a surface. The reaction was listed by rule, so the same pair may react faster in another way, and its molecules may never have been made. Each is taken as a monomer, though some, such as BH3 and many of Al's, dimerise. Formulas show which atoms are joined, and no multiple bonds.", "method": {"program": "PySCF 2.15.1, in Gaussian basis sets with density fitting. Elements beyond Kr have scalar-relativistic core potentials, and lighter ones no relativity.", "search": "The learned potential OrbMol-v2 searched each molecule's shapes, conformers and spins. It sought the path from random guesses with the bonds half made, and by drawing the free molecules together, and followed each saddle down on both sides. Isomers of one complex are taken to interconvert freely.", "structures": "The lowest few forms of each molecule and the lowest path's saddles were relaxed in ωB97X-D3(BJ), in def2-TZVP with def2-SVP on C and H. So were that path's intermediates, and the reactants' complex and the deepest one where the potential binds them by over 34 kJ/mol, in one whole spin. That functional also gave the harmonic vibrations (by finite differences), the dipoles, the Mayer bond orders and the Hirshfeld charges, whose free atoms are spherical, spin-restricted Hartree–Fock ones.", "energies": "Single points on those structures in def2-TZVPD, with no counterpoise correction. ωB97M-V is the main method, and each molecule has the spin that is lowest in it. Open shells are unrestricted, and so is a singlet saddle, pair's complex or molecule with a partly filled d shell, where ωB97X-D3(BJ) finds that lower. Those states were tested for stability only in that functional, from which the others start. The d⁰ molecules of Cr, Ru and Os were tested too, unless a doubt says otherwise, but are taken as open shells only where all four functionals prefer that by 8 kJ/mol or more, since exact exchange favours it. Other singlet molecules are restricted and untested. r²SCAN has no exact exchange, and usually puts barriers too low. Spin–orbit coupling is left out, but for the levels of free O, OH and halogen atoms, which are from separate first-order PBE0 runs in our DFT code.", "CCSD(T)": "On restricted Hartree–Fock orbitals with a frozen core, in def2-TZVPP, plus MP2's change on going to def2-QZVPP. It isn't extrapolated to a complete basis. Transition metals' outer s and p shells, and the d shells of Ga to Br and In to I, are correlated in these valence bases with no counterpoise correction, which overbinds their saddles and complexes (by up to 26 kJ/mol, or 39%, in a few tests in MP2).", "thermal_terms": "Ideal gases at 1 bar, of rigid rotors with unscaled harmonic vibrations, each in one conformer. The entropy of modes under about 100 cm⁻¹ is damped by Grimme's formula. All the methods share these terms.", "rates": "Transition-state theory from the free reactants over each saddle, with Eckart's tunnelling. That is in series with their meeting, as hard spheres 5 Å across, and with the products' parting, by detailed balance with such a meeting (or for a single product, with its falling apart at kT/h). They're forward rates, in the limit of high pressure, with any complex in a steady state. An error of 10 kJ/mol changes one eightfold at 300 °C. The shared entropies' error can be tenfold too, and isn't in the spread."}, "known_errors": ["Against measurements on small molecules, ωB97M-V missed three of our five marks. Its reaction enthalpies are off by 7 kJ/mol on average (8%) in 27 cases with no transition metal, which passed, and by 20 (24%) in 14 with one, which missed. Its 16 rates of abstraction are off threefold on average, which passed. Its 12 other rates are off twentyfold, and their changes between like cases by 106%, which missed. The worst are its only two of transition metals: Ti(NMe2)4 with NH3 is ten million times too slow, for no known reason, and Fe(CO)4 with H2, which changes spin, 20,000 times too fast. Its 20 activation energies are off by 7 kJ/mol (42%), which missed. In that order CCSD(T), which lacks that Ti case, is off by 6%, 16%, elevenfold, eightfold and 21%. Four more cases have no calculated rate. Nearly all the rates are of silanes and germanes, and none is of Mo, W, Ru, Rh or Ir, nor of an exchange between centres, a silylation, an addition to an oxo or a transfer of O.", "In 47 random cases with a rate, most of them small, a separate search from other random starts gave one over ten times higher in 1 (2%), by 300,000 times, and over ten times lower in 2.", "DFT refines only the potential's lowest saddle for a stage, unless that fails. "], "molecules": {"Zn(C2H5)2": {"spin": "singlet", "reacting_bonds": ["Zn–C 1.96 Å, order 0.97"], "charges_e": ["Zn +0.48"], "dipole_D": 0.13, "symmetry_number": 2}, "N2H4": {"spin": "singlet", "reacting_bonds": ["H–N 1.02 Å, order 0.99"], "dipole_D": 2.04, "symmetry_number": 2}, "Zn(NH2NH)(C2H5)": {"spin": "singlet", "reacting_bonds": ["Zn–N 1.82 Å, order 0.95; summed over that group's 2 donor atoms, 0.99"], "charges_e": ["Zn +0.50"], "dipole_D": 1.34, "symmetry_number": 1}, "C2H6": {"spin": "singlet", "reacting_bonds": ["H–C 1.10 Å, order 0.98"], "dipole_D": 0.0, "symmetry_number": 6}}, "reaction_enthalpy_at_298_K_kJ_mol": {"ωB97M-V": -45.3, "PW6B95-D3(BJ)": -46.0, "PBE0-D3(BJ)": -42.8, "r²SCAN-D4": -48.7, "CCSD(T)": -44.8, "range": "5.9 kJ/mol, 13% of their mean size", "signs": "agree"}, "of_which_zero_point_kJ_mol": -1.7, "reaction_entropy_at_298_K_J_mol_K": -3.1, "ωB97M-V_reaction_free_energy_at_1_bar_kJ_mol": {"100 °C": -44.2, "200 °C": -43.8, "300 °C": -43.4, "400 °C": -43.0}, "paths": [{"whole_spin": "singlet", "tries": 200, "path": "The lowest found. A lower one may exist.", "stages": [{"saddle_between": "the reactants' complex and the products' complex, by descents on the potential, whose saddle is like this one", "imaginary_mode_cm-1": "1542i", "enthalpy_over_the_free_reactants_at_298_K_kJ_mol": {"ωB97M-V": 96.0, "PW6B95-D3(BJ)": 97.2, "PBE0-D3(BJ)": 85.4, "r²SCAN-D4": 77.0, "CCSD(T)": 89.7, "range": "20.2 kJ/mol, 23% of their mean size", "signs": "agree"}, "of_which_zero_point_kJ_mol": -9.7, "entropy_at_298_K_J_mol_K": -160.0, "parting": ["Zn–C 2.24 Å, order 0.47", "H–N 1.31 Å, order 0.39"], "forming": ["Zn–N 2.03 Å, order 0.46; summed over that group's 2 donor atoms, 0.55", "H–C 1.45 Å, order 0.46"], "other_bonds_between_the_two": ["Zn–H 1.85 Å, order 0.15"], "charge_on_the_first_reactants_atoms_e": 0.07, "structure_Å": "Zn 0.00 0.00 0.00; C -1.58 -0.47 1.06; H -1.78 0.35 1.77; H -2.46 -0.51 0.40; C -1.43 -1.79 1.82; H -1.27 -2.64 1.14; H -0.57 -1.78 2.51; H -2.32 -2.04 2.43; C 2.03 -0.94 -0.02; H 2.81 -1.12 -0.78; H 1.50 -1.91 0.04; C 2.67 -0.60 1.34; H 3.41 -1.35 1.67; H 3.19 0.37 1.30; H 1.91 -0.53 2.14; N 0.97 1.20 -1.32; H 1.21 2.19 -1.36; H 1.67 0.25 -0.76; N 0.53 0.67 -2.57; H -0.30 1.15 -2.90; H 1.25 0.77 -3.28"}], "lowest_complexes_found": [{"what": "the reactants' complex", "enthalpy_over_the_free_reactants_at_298_K_kJ_mol": {"ωB97M-V": -42.9, "PW6B95-D3(BJ)": -38.6, "PBE0-D3(BJ)": -41.3, "r²SCAN-D4": -44.5, "range": "5.9 kJ/mol, 14% of their mean size", "signs": "agree"}, "entropy_at_298_K_J_mol_K": -156.7, "parting": ["Zn–C 1.99 Å, order 0.93", "H–N 1.01 Å, order 0.98"], "forming": ["Zn–N 2.32 Å, order 0.22; summed over that group's 2 donor atoms, 0.24", "H–C 2.63 Å, order 0.02"], "charge_on_the_first_reactants_atoms_e": -0.15}]}], "rates": {"°C": [100, 200, 300, 400], "log10_rate_constant_cm3_per_molecule_and_s": {"ωB97M-V": [-27.4, -24.9, -23.1, -21.7], "PW6B95-D3(BJ)": [-27.6, -25.0, -23.2, -21.8], "PBE0-D3(BJ)": [-26.0, -23.7, -22.1, -20.9], "r²SCAN-D4": [-24.8, -22.8, -21.3, -20.3], "CCSD(T)": [-26.5, -24.2, -22.5, -21.3], "range": [2.8, 2.2, 1.9, 1.5]}, "ωB97M-V_log10_chance_per_collision": [-18.1, -15.5, -13.8, -12.5], "ωB97M-V_limited_at_300_°C_by": "a saddle", "ωB97M-V_tunnelling_factor_at_the_highest_saddle": [7.5, 3.0, 2.0, 1.6]}, "run_times": ["search over shapes, conformers and spins, with the learned potential OrbMol-v2, 4 runs (6 to 15 atoms): 12 to 38 s each on 4 vCPUs (AMD EPYC, Intel Xeon).", "ωB97X-D3(BJ) relaxations and vibrations, and single points in four functionals, in PySCF, 2 runs (13 to 15 atoms): 303 to 465 s each on 8 vCPUs (AMD EPYC).", "ωB97X-D3(BJ) relaxations and vibrations, and single points in four functionals, in PySCF, 2 runs (6 to 8 atoms): 34 to 35 s each on 4 vCPUs (AMD EPYC).", "search for a reaction's path, with the learned potential OrbMol-v2, 2 runs (21 atoms): 839 to 854 s each on 16 vCPUs (AMD EPYC).", "ωB97X-D3(BJ) saddle search and vibrations, and single points in four functionals, in PySCF (21 atoms): 1,103 s on 8 vCPUs (AMD EPYC).", "ωB97X-D3(BJ) relaxation of a complex, its vibrations, and single points in four functionals, in PySCF (21 atoms): 1,183 s on 8 vCPUs (AMD EPYC).", "CCSD(T) in a triple-zeta basis, and MP2 in that and a quadruple-zeta one, in PySCF (21 atoms): 3,726 s on 32 vCPUs (AMD EPYC).", "CCSD(T) in a triple-zeta basis, and MP2 in that and a quadruple-zeta one, in PySCF, 2 runs (13 to 15 atoms): 961 to 1,568 s each on 16 vCPUs (AMD EPYC, Intel Xeon).", "CCSD(T) in a triple-zeta basis, and MP2 in that and a quadruple-zeta one, in PySCF, 2 runs (6 to 8 atoms): 22 to 32 s each on 4 vCPUs (AMD EPYC, Intel Xeon)."]}